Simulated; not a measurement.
{"material": "I4/mcm BaTe₂(101) on P2/c GdTaO₄(001)", "family": "junctions of semiconductors and insulators", "design": {"substrate": "GdTaO4", "film": "BaTe2", "fit": 1}, "method": "One abrupt interface between two stoichiometric slabs in vacuum, at 0 K, with the film strained to the substrate. Indices are on the axes of each space group's standard setting. Each crystal was relaxed beforehand in r²SCAN+rVV10 in VASP. The learned potential PET-MAD ranked its faces and endings, and with D3 chose the arrangement, and but for magnetic metals and some other magnets set the film's thinning and inner displacements and each slab's far face, which DFT holds as they are. r²SCAN+rVV10 in our DFT code (PAW, 480 eV, dipole correction) relaxed up to 6 Å on each side of the interface, and the same atoms of each slab alone, for up to three pairs of endings. The values are those of the pair with the highest work of separation less the cost of its two cuts, which is the potential's less what the bare slabs gain in DFT. Band edges are those of the unstrained bulk crystals in HSE06, plus any spin–orbit shift from r²SCAN in VASP, lined up by the atoms' potentials in each slab's middle, and followed to the interface along any field there.", "check_against_measurements": {"summary": "The valence offsets were compared with published measurements on 103 pairs, whatever face was measured, and the conduction offsets on 40, many of them derived from measured gaps. They were 0.91 and 0.93 eV off (root mean square). Half of the valence offsets were within 0.38 eV, but 19 missed by over 1 eV, and the worst by 3.9 eV. Sorted afterwards, those with a face that is said to be made neutral by a partly filled plane, or with a warning of a field, did no better than predicting no change, and those with a gap of over 6 eV were about 1.2 eV off. The work and the dipole are unchecked. About a fifth of the library was added after this comparison: most of its magnets, ordered alloys and semimetals, every crystal of over 24 atoms, and those with Pr, Nd or a noble gas.", "properties": {"valence offset": {"bar": "missed, with a mean error in a change of 0.92 eV, against a bar of 0.35 and 1.76 for predicting no change", "least_change_taken_as_resolved": "0.95 eV"}, "conduction offset": {"bar": "missed, with a mean error in a change of 0.70 eV, against a bar of 0.35 and 1.42 for predicting no change", "least_change_taken_as_resolved": "0.95 eV"}}}, "known_limit": "Where our DFT code holds a lanthanide's 4f shell in the core, it uses pslibrary's PAW files with an added f projector. That projector was set by agreement with VASP, so a repeat in VASP isn't wholly independent.", "warnings": ["The 4f electrons of Gd are held in the core, as for a trivalent atom, by pslibrary's PAW files with an added f projector that was set by agreement with VASP.", "Nothing tests how far the two crystals would react in time, or whether this interface could be grown. Other faces, endings or oxygen contents can give very different values."], "caution": "Some of these results are doubtful; see the notes after them.", "substrate": {"formula": "GdTaO4", "space_group": "P2/c", "lattice_lengths_A": [5.141, 5.462, 5.326], "face": "(001)", "cells_in_the_ending": 1, "outer_planes_before_relaxing": "O, O at 0.5 Å, GdTa at 1.3 Å, O at 2.1 Å (the cut goes through a plane of O₂, and leaves it partly filled, with O)", "on_the_relaxed_bare_face": "each element's outermost atom lies at a depth of 0.0 Å for O, 1.1 Å for Gd and 1.1 Å for Ta", "hse06_gap_eV": 5.6, "r2scan_rvv10_gap_without_spin_orbit_coupling_eV": 4.54, "spin_orbit_coupling_included": true, "bare_ionisation_energy_eV": 8.46, "bare_electron_affinity_eV": 2.85}, "film": {"formula": "BaTe2", "space_group": "I4/mcm", "lattice_lengths_A": [7.206, 7.206, 8.941], "face": "(101)", "cells_in_the_ending": 1, "outer_planes_before_relaxing": "Te, Ba at 0.6 Å, Te at 1.3 Å, Te at 2.8 Å", "on_the_relaxed_bare_face": "each element's outermost atom lies at a depth of 0.0 Å for Te and 0.4 Å for Ba", "note": "The lattice lengths are the unstrained crystal's, and the bare levels the strained film's.", "hse06_gap_eV": 1.08, "r2scan_rvv10_gap_without_spin_orbit_coupling_eV": 0.75, "spin_orbit_coupling_included": true, "bare_ionisation_energy_eV": 4.4, "bare_electron_affinity_eV": 3.32}, "fit": "3 cells of BaTe₂(101) on 4 of GdTaO₄(001), with [10-1] along [010], in 112.3 Å² and 240 atoms; the film is strained by −4.9% and −4.9% in the plane and +4.9% along its normal", "values": {"valence_offset_eV": 3.81, "conduction_offset_eV": -0.72, "work_of_separation_J_per_m2": 0.9, "shortest_distance_across_A": 2.63, "interface_dipole_eV": -0.25, "alignment": "straddling (type I), with the lower conduction edge in BaTe₂ and the higher valence edge in BaTe₂"}, "standard_errors": {}, "definitions": {"valence_offset_eV": "The film's valence edge less the substrate's.", "conduction_offset_eV": "The film's conduction edge less the substrate's.", "work_of_separation_J_per_m2": "The energy to part the interface into two relaxed slabs, with the film still strained.", "shortest_distance_across_A": "The shortest distance between an atom of the substrate and one of the film.", "interface_dipole_eV": "How far joining raises the film's levels against the substrate's, from where a common vacuum level puts them."}, "search": ["the learned potential PET-MAD, with D3's dispersion, relaxed 32 placings, and has a work of separation of 0.91 J/m² for this one", "GdTaO₄ ends, before relaxing and in one cell of its face, in O, O at 0.5 Å, GdTa at 1.3 Å, O at 2.1 Å (the cut goes through a plane of O₂, and leaves it partly filled, with O)", "BaTe₂ ends, before relaxing and in one cell of its face, in Te, Ba at 0.6 Å, Te at 1.3 Å, Te at 2.8 Å", "the potential has no spin, and was given Y in place of Gd"], "other_endings": [], "bonding": "shortest distance across 2.63 Å (Ba–O, the film's atom first); contacts within 1.17 times their covalent radii and 0.7 Å of both atoms' shortest: Ba–O 6.2 per nm² at 2.63–3.03 Å, Te–Gd 3.6 per nm² at 3.09–3.79 Å", "structure": {"cell_A": [[0.0, 10.923, 0.0], [-10.282, -5.462, 0.0], [0.0, 0.0, 56.0]], "symbols": "O O Gd Ta O O O O Gd Ta O O O O Gd Ta O O O O Gd Ta O O O O Gd Ta O O O O Gd Ta O O O O Gd Ta O O O O Gd Ta O O O O Gd Ta O O O O Gd Ta O O O O Gd Ta O O O O Gd Ta O O O O Gd Ta O O O O Gd Ta O O O O Gd Ta O O O O Gd Ta O O O O Gd Ta O O O O Gd Ta O O O O Gd Ta O O O O Gd Ta O O O O Gd Ta O O O O Gd Ta O O O O Gd Ta O O O O Gd Ta O O O O Gd Ta O O O O Gd Ta O O O O Gd Ta O O O O Gd Ta O O Te Ba Te Te Ba Te Te Ba Te Te Ba Te Te Ba Te Te Ba Te Te Ba Te Te Ba Te Te Ba Te Te Ba Te Te Ba Te Te Ba Te Te Ba Te Te Ba Te Te Ba Te Te Ba Te Te Ba Te Te Ba Te Te Ba Te Te Ba Te Te Ba Te Te Ba Te Te Ba Te Te Ba Te", "substrate_atoms": 168, "positions_from_the_learned_potential_A": [[-4.89, 2.74, 7.22], [-1.77, 5.14, 7.4], [-3.26, 1.29, 8.32], [-0.66, 3.94, 8.27], [-4.47, 5.08, 9.01], [-1.98, 2.97, 9.36], [-4.65, 2.45, 9.82], [-2.05, 0.41, 10.08], [-3.45, 4.16, 10.9], [-0.86, 1.62, 10.91], [-4.85, 0.4, 11.71], [-2.21, 2.41, 12.12], [-4.97, 3.02, 12.33], [-2.36, 5.01, 12.75], [-3.75, 1.28, 13.53], [-1.18, 3.79, 13.53], [-5.14, 5.01, 14.32], [-2.51, 3.07, 14.81], [-0.15, 2.39, 14.9], [-2.67, 0.46, 15.39], [-4.06, 4.18, 16.18], [-1.49, 1.68, 16.18], [-0.31, 0.46, 16.96], [-2.82, 2.39, 17.46], [-0.46, 3.07, 17.54], [-2.98, 5.01, 18.04], [-4.37, 1.28, 18.82], [-1.8, 3.79, 18.82], [-0.62, 5.01, 19.6], [-3.14, 3.05, 20.09], [-0.78, 2.36, 20.21], [-3.33, 0.45, 20.72], [-4.56, 4.2, 21.45], [-2.15, 1.67, 21.49], [-1.06, 0.38, 22.41], [-3.34, 2.53, 22.73], [-0.87, 3.08, 22.77], [-3.62, 5.04, 23.58], [-5.32, 1.29, 24.08], [-2.01, 4.04, 23.99], [-0.99, 5.28, 24.9], [-1.77, 2.74, 25.27], [-4.89, 8.2, 7.22], [-1.77, -0.32, 7.4], [-3.26, 6.76, 8.32], [-0.66, 9.41, 8.27], [-4.47, -0.38, 9.01], [-1.98, 8.44, 9.36], [-4.65, 7.91, 9.82], [-2.05, 5.87, 10.08], [-3.45, -1.3, 10.9], [-0.86, 7.09, 10.91], [-4.85, 5.86, 11.71], [-2.21, 7.87, 12.12], [-4.97, -2.44, 12.33], [-2.36, -0.46, 12.75], [-3.75, 6.74, 13.53], [-1.18, 9.25, 13.53], [-5.14, -0.46, 14.32], [-2.51, 8.53, 14.81], [-0.15, 7.86, 14.9], [-2.67, 5.92, 15.39], [-4.06, -1.28, 16.18], [-1.49, 7.14, 16.18], [-0.31, 5.92, 16.96], [-2.82, 7.86, 17.46], [-0.46, 8.53, 17.54], [-2.98, -0.46, 18.04], [-4.37, 6.74, 18.82], [-1.8, 9.25, 18.82], [-0.62, 10.47, 19.6], [-3.14, 8.52, 20.06], [-0.75, 7.86, 20.24], [-3.29, 5.92, 20.68], [-4.73, -1.27, 21.48], [-2.12, 7.16, 21.45], [-1.04, 5.86, 22.31], [-3.46, 7.99, 22.57], [-0.99, 8.5, 22.89], [-3.8, -0.33, 23.4], [-4.72, 6.89, 24.23], [-2.32, 9.55, 23.93], [-1.34, -0.32, 25.06], [-3.02, 8.33, 25.12], [-10.03, -2.72, 7.22], [-6.91, -0.32, 7.4], [-8.4, -4.17, 8.32], [-5.8, -1.52, 8.27], [-9.62, -0.38, 9.01], [-7.12, -2.49, 9.36], [-9.79, -3.01, 9.82], [-7.19, 5.87, 10.08], [-8.59, -1.3, 10.9], [-6.0, 7.09, 10.91], [-9.99, -5.07, 11.71], [-7.35, -3.06, 12.12], [-10.11, -2.44, 12.33], [-7.5, -0.46, 12.75], [-8.89, -4.18, 13.53], [-6.32, -1.68, 13.53], [-10.28, -0.46, 14.32], [-7.65, -2.39, 14.81], [-5.29, 7.86, 14.9], [-7.81, 5.92, 15.39], [-9.2, -1.28, 16.18], [-6.63, 7.14, 16.18], [-5.45, 5.92, 16.96], [-7.96, -3.07, 17.46], [-5.6, -2.39, 17.54], [-8.12, -0.46, 18.04], [-9.51, -4.18, 18.82], [-6.94, -1.68, 18.82], [-5.76, -0.46, 19.6], [-8.26, -2.45, 20.07], [-5.89, -3.08, 20.31], [-8.44, 5.89, 20.72], [-9.77, -1.29, 21.37], [-7.24, -3.84, 21.51], [-6.21, 5.71, 22.37], [-8.58, -3.02, 22.62], [-6.16, -2.56, 23.06], [-8.8, -0.38, 23.26], [-10.2, -4.13, 24.21], [-7.62, -1.6, 24.06], [-6.58, -0.37, 24.92], [-8.76, -2.52, 25.22], [-10.03, 2.74, 7.22], [-6.91, 5.14, 7.4], [-8.4, 1.29, 8.32], [-5.8, 3.94, 8.27], [-9.62, 5.08, 9.01], [-7.12, 2.97, 9.36], [-9.79, 2.45, 9.82], [-7.19, 0.41, 10.08], [-8.59, 4.16, 10.9], [-6.0, 1.62, 10.91], [-9.99, 0.4, 11.71], [-7.35, 2.41, 12.12], [-10.11, 3.02, 12.33], [-7.5, 5.01, 12.75], [-8.89, 1.28, 13.53], [-6.32, 3.79, 13.53], [-10.28, 5.01, 14.32], [-7.65, 3.07, 14.81], [-5.29, 2.39, 14.9], [-7.81, 0.46, 15.39], [-9.2, 4.18, 16.18], [-6.63, 1.68, 16.18], [-5.45, 0.46, 16.96], [-7.96, 2.39, 17.46], [-5.6, 3.07, 17.54], [-8.12, 5.01, 18.04], [-9.51, 1.28, 18.82], [-6.94, 3.79, 18.82], [-5.76, 5.01, 19.6], [-8.31, 3.07, 20.06], [-5.94, 2.35, 20.1], [-8.46, 0.46, 20.64], [-9.81, 4.21, 21.48], [-7.27, 1.7, 21.38], [-6.19, 0.4, 22.24], [-8.52, 2.54, 22.62], [-6.04, 3.05, 22.61], [-8.85, 5.04, 23.55], [-9.99, 1.38, 23.94], [-7.13, 4.23, 23.79], [-6.29, 5.4, 24.95], [-6.94, 2.82, 24.99], [-9.31, -3.72, 48.78], [-5.46, 5.24, 48.17], [-4.85, -2.29, 47.7], [-6.78, -1.37, 45.68], [-6.02, 1.96, 45.27], [-6.87, 5.25, 44.58], [-4.97, 6.39, 42.89], [-5.85, -1.29, 42.24], [-8.41, -3.5, 41.64], [-3.42, 8.5, 39.92], [-5.98, 6.3, 39.33], [-6.86, -1.38, 38.68], [-4.97, -0.24, 37.01], [-5.85, 3.01, 36.36], [-4.98, 6.27, 35.76], [-6.85, -3.58, 34.04], [-5.98, -0.32, 33.44], [-3.44, 8.39, 32.79], [-4.91, 3.95, 31.1], [-5.78, 7.19, 30.46], [-4.83, -0.46, 30.16], [-6.39, 0.68, 28.17], [-6.62, 4.17, 27.27], [-5.79, -3.06, 27.07], [-5.88, 1.74, 48.78], [-2.03, -0.22, 48.17], [-1.43, 3.17, 47.7], [-3.36, 4.09, 45.68], [-2.59, 7.42, 45.27], [-3.44, -0.21, 44.58], [-1.54, 0.92, 42.89], [-2.42, 4.17, 42.24], [-4.98, 1.97, 41.64], [-10.28, -2.42, 39.92], [-2.55, 0.84, 39.33], [-3.44, 4.09, 38.68], [-1.54, 5.23, 37.01], [-2.42, 8.47, 36.36], [-1.55, 0.81, 35.76], [-3.42, 1.88, 34.04], [-2.55, 5.14, 33.44], [-0.01, 2.93, 32.79], [-1.42, 9.45, 31.19], [-2.29, 1.82, 30.42], [-1.71, 5.17, 29.95], [-3.66, 6.01, 27.84], [-2.42, 9.27, 27.51], [-4.05, 1.67, 26.94], [-2.45, 7.2, 48.78], [-8.89, -0.22, 48.17], [-8.28, 3.17, 47.7], [-10.21, 4.09, 45.68], [-9.45, -3.5, 45.27], [-0.01, 5.25, 44.58], [-8.4, 0.92, 42.89], [-9.28, 4.17, 42.24], [-1.55, 7.43, 41.64], [-6.85, 3.04, 39.92], [-9.41, 0.84, 39.33], [-0.01, 9.55, 38.68], [-8.4, 5.23, 37.01], [-9.28, -2.45, 36.36], [-8.41, 0.81, 35.76], [-10.28, 1.88, 34.04], [-9.41, 5.14, 33.44], [-6.86, 2.93, 32.79], [-8.32, -1.47, 31.11], [-9.21, 1.79, 30.35], [-8.61, 5.26, 29.93], [-10.26, -4.62, 27.96], [-10.26, -1.25, 27.07], [-9.64, 2.17, 26.91]], "relaxed_positions_A": [[-4.89, 2.74, 7.22], [-1.77, 5.14, 7.4], [-3.26, 1.29, 8.32], [-0.66, 3.94, 8.27], [-4.47, 5.08, 9.01], [-1.98, 2.97, 9.36], [-4.65, 2.45, 9.82], [-2.05, 0.41, 10.08], [-3.45, 4.16, 10.9], [-0.86, 1.62, 10.91], [-4.85, 0.4, 11.71], [-2.21, 2.41, 12.12], [-4.97, 3.02, 12.33], [-2.36, 5.01, 12.75], [-3.75, 1.28, 13.53], [-1.18, 3.79, 13.53], [-5.14, 5.01, 14.32], [-2.51, 3.07, 14.81], [-0.15, 2.39, 14.9], [-2.67, 0.46, 15.39], [-4.06, 4.18, 16.18], [-1.49, 1.68, 16.18], [-0.31, 0.46, 16.96], [-2.82, 2.39, 17.46], [-0.46, 3.07, 17.54], [-2.98, 5.01, 18.04], [-4.37, 1.28, 18.82], [-1.8, 3.79, 18.82], [-0.62, 5.01, 19.6], [-3.14, 3.05, 20.07], [-0.79, 2.37, 20.21], [-3.31, 0.45, 20.72], [-4.57, 4.19, 21.49], [-2.14, 1.67, 21.5], [-1.09, 0.37, 22.43], [-3.36, 2.5, 22.73], [-0.9, 3.06, 22.8], [-3.64, 5.0, 23.61], [-5.32, 1.28, 24.15], [-2.02, 4.03, 24.03], [-0.99, 5.27, 24.92], [-1.8, 2.73, 25.31], [-4.89, 8.2, 7.22], [-1.77, -0.32, 7.4], [-3.26, 6.76, 8.32], [-0.66, 9.41, 8.27], [-4.47, -0.38, 9.01], [-1.98, 8.44, 9.36], [-4.65, 7.91, 9.82], [-2.05, 5.87, 10.08], [-3.45, -1.3, 10.9], [-0.86, 7.09, 10.91], [-4.85, 5.86, 11.71], [-2.21, 7.87, 12.12], [-4.97, -2.44, 12.33], [-2.36, -0.46, 12.75], [-3.75, 6.74, 13.53], [-1.18, 9.25, 13.53], [-5.14, -0.46, 14.32], [-2.51, 8.53, 14.81], [-0.15, 7.86, 14.9], [-2.67, 5.92, 15.39], [-4.06, -1.28, 16.18], [-1.49, 7.14, 16.18], [-0.31, 5.92, 16.96], [-2.82, 7.86, 17.46], [-0.46, 8.53, 17.54], [-2.98, -0.46, 18.04], [-4.37, 6.74, 18.82], [-1.8, 9.25, 18.82], [-0.62, 10.47, 19.6], [-3.14, 8.52, 20.06], [-0.76, 7.87, 20.25], [-3.27, 5.92, 20.69], [-4.73, -1.28, 21.51], [-2.11, 7.15, 21.48], [-1.05, 5.85, 22.34], [-3.45, 7.97, 22.6], [-0.99, 8.49, 22.93], [-3.81, -0.36, 23.44], [-4.74, 6.89, 24.31], [-2.33, 9.52, 23.99], [-1.36, -0.33, 25.11], [-3.03, 8.31, 25.17], [-10.03, -2.72, 7.22], [-6.91, -0.32, 7.4], [-8.4, -4.17, 8.32], [-5.8, -1.52, 8.27], [-9.62, -0.38, 9.01], [-7.12, -2.49, 9.36], [-9.79, -3.01, 9.82], [-7.19, 5.87, 10.08], [-8.59, -1.3, 10.9], [-6.0, 7.09, 10.91], [-9.99, -5.07, 11.71], [-7.35, -3.06, 12.12], [-10.11, -2.44, 12.33], [-7.5, -0.46, 12.75], [-8.89, -4.18, 13.53], [-6.32, -1.68, 13.53], [-10.28, -0.46, 14.32], [-7.65, -2.39, 14.81], [-5.29, 7.86, 14.9], [-7.81, 5.92, 15.39], [-9.2, -1.28, 16.18], [-6.63, 7.14, 16.18], [-5.45, 5.92, 16.96], [-7.96, -3.07, 17.46], [-5.6, -2.39, 17.54], [-8.12, -0.46, 18.04], [-9.51, -4.18, 18.82], [-6.94, -1.68, 18.82], [-5.76, -0.46, 19.6], [-8.25, -2.44, 20.07], [-5.9, -3.08, 20.31], [-8.43, 5.9, 20.73], [-9.76, -1.29, 21.41], [-7.24, -3.83, 21.54], [-6.23, 5.71, 22.4], [-8.59, -3.03, 22.65], [-6.18, -2.55, 23.07], [-8.79, -0.4, 23.29], [-10.24, -4.13, 24.29], [-7.64, -1.63, 24.13], [-6.62, -0.35, 24.95], [-8.86, -2.48, 25.25], [-10.03, 2.74, 7.22], [-6.91, 5.14, 7.4], [-8.4, 1.29, 8.32], [-5.8, 3.94, 8.27], [-9.62, 5.08, 9.01], [-7.12, 2.97, 9.36], [-9.79, 2.45, 9.82], [-7.19, 0.41, 10.08], [-8.59, 4.16, 10.9], [-6.0, 1.62, 10.91], [-9.99, 0.4, 11.71], [-7.35, 2.41, 12.12], [-10.11, 3.02, 12.33], [-7.5, 5.01, 12.75], [-8.89, 1.28, 13.53], [-6.32, 3.79, 13.53], [-10.28, 5.01, 14.32], [-7.65, 3.07, 14.81], [-5.29, 2.39, 14.9], [-7.81, 0.46, 15.39], [-9.2, 4.18, 16.18], [-6.63, 1.68, 16.18], [-5.45, 0.46, 16.96], [-7.96, 2.39, 17.46], [-5.6, 3.07, 17.54], [-8.12, 5.01, 18.04], [-9.51, 1.28, 18.82], [-6.94, 3.79, 18.82], [-5.76, 5.01, 19.6], [-8.3, 3.08, 20.05], [-5.93, 2.38, 20.13], [-8.44, 0.46, 20.64], [-9.82, 4.21, 21.52], [-7.26, 1.7, 21.4], [-6.19, 0.41, 22.25], [-8.54, 2.53, 22.6], [-6.07, 3.04, 22.68], [-8.87, 5.03, 23.6], [-9.95, 1.4, 24.05], [-7.17, 4.19, 23.85], [-6.27, 5.32, 24.99], [-7.08, 2.77, 25.04], [-9.33, -3.72, 48.86], [-5.49, 5.24, 48.25], [-4.88, -2.28, 47.78], [-6.81, -1.36, 45.76], [-6.05, 1.97, 45.35], [-6.89, 5.26, 44.66], [-5.0, 6.39, 42.97], [-5.88, -1.29, 42.32], [-8.43, -3.49, 41.73], [-3.45, 8.51, 40.0], [-6.01, 6.31, 39.41], [-6.89, -1.37, 38.76], [-5.0, -0.23, 37.09], [-5.88, 3.01, 36.44], [-5.01, 6.27, 35.84], [-6.88, -3.57, 34.12], [-6.01, -0.32, 33.52], [-3.46, 8.39, 32.88], [-4.93, 3.96, 31.18], [-5.8, 7.2, 30.5], [-4.89, -0.44, 30.24], [-6.41, 0.72, 28.25], [-6.66, 4.2, 27.35], [-5.96, -3.04, 27.03], [-5.91, 1.74, 48.86], [-2.06, -0.22, 48.25], [-1.45, 3.18, 47.78], [-3.38, 4.1, 45.76], [-2.62, 7.43, 45.35], [-3.47, -0.2, 44.66], [-1.57, 0.93, 42.97], [-2.45, 4.17, 42.32], [-5.01, 1.97, 41.73], [-10.3, -2.41, 40.0], [-2.58, 0.84, 39.41], [-3.46, 4.09, 38.76], [-1.57, 5.23, 37.09], [-2.45, 8.48, 36.44], [-1.58, 0.81, 35.84], [-3.45, 1.89, 34.12], [-2.58, 5.15, 33.52], [-0.04, 2.93, 32.88], [-1.45, 9.44, 31.26], [-2.32, 1.8, 30.49], [-1.74, 5.14, 30.05], [-3.75, 6.08, 27.95], [-2.52, 9.27, 27.57], [-4.07, 1.72, 27.02], [-2.48, 7.2, 48.86], [-8.91, -0.22, 48.25], [-8.31, 3.18, 47.78], [-10.24, 4.1, 45.76], [-9.47, -3.49, 45.35], [-0.04, 5.26, 44.66], [-8.42, 0.93, 42.97], [-9.3, 4.17, 42.32], [-1.58, 7.43, 41.73], [-6.88, 3.05, 40.0], [-9.43, 0.84, 39.41], [-0.04, 9.55, 38.76], [-8.42, 5.23, 37.09], [-9.3, -2.45, 36.44], [-8.43, 0.81, 35.84], [-10.3, 1.89, 34.12], [-9.43, 5.15, 33.52], [-6.89, 2.93, 32.88], [-8.35, -1.49, 31.21], [-9.25, 1.77, 30.45], [-8.63, 5.25, 30.03], [-10.27, -4.67, 28.04], [-10.38, -1.27, 27.15], [-9.72, 2.15, 27.05]], "largest_force_eV_per_A": 0.024}, "notes_on_the_results": {"warnings": ["GdTaO₄'s bare levels, and so the dipole, are those of its partly filled plane, and may be far from a real surface's. So may the line-up, where the crystals hardly bond.", "In the slab of BaTe₂, the elements' potentials have shifted from the bulk's by amounts that differ by 0.27 eV, and their mean places its edges.", "Alone, the slab of BaTe₂ has states deep in its gap, as a face that isn't fully reconstructed does. Its bare levels, the dipole and the work may therefore be far from a real surface's, and so may the line-up where the crystals hardly bond.", "The joined cell has next to no gap in r²SCAN, so the offsets depend on how the states there are filled.", "The joined cell has rearranged, moving an atom of O in GdTaO₄ by 2.0 Å, and another search could end elsewhere."]}, "run_times": ["structure search with the learned potential PET-MAD and D3 (240 atoms): 684 s on 16 vCPUs (AMD EPYC).", "r²SCAN+rVV10 potentials and edges of a bulk crystal in our DFT code (12 atoms): 5 s on 16 vCPUs (AMD EPYC).", "HSE06 band edges of a bulk crystal in our DFT code (12 atoms): 31 s on 16 vCPUs (AMD EPYC).", "r²SCAN+rVV10 potentials and edges of a bulk crystal in our DFT code (6 atoms): 13 s on 16 vCPUs (Intel Xeon).", "HSE06 band edges of a bulk crystal in our DFT code (6 atoms): 25 s on 16 vCPUs (AMD EPYC).", "r²SCAN+rVV10 relaxation of a slab in our DFT code, 4 runs (168 to 240 atoms): 1,232 to 8,598 s each on 16 vCPUs (AMD EPYC, Intel Xeon).", "r²SCAN+rVV10 single point of a slab in our DFT code, 2 runs (168 to 240 atoms): 181 to 2,972 s each on 16 vCPUs (AMD EPYC).", "r²SCAN+rVV10 relaxation of a slab in our DFT code (72 atoms): 80 s on 16 vCPUs (AMD EPYC).", "r²SCAN+rVV10 single point of a slab in our DFT code (72 atoms): 101 s on 16 vCPUs (Intel Xeon)."]}